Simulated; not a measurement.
{"property": "nucleation of a metal on a surface: a small cluster, flat against heaped", "metal": "Rh", "atoms": 3, "substrate": "Ru(0001), with a quarter layer of O in hcp hollows (2×2)", "series": ["Rh clusters on Ru(0001), with a quarter layer of O in hcp hollows (2×2), by the number of atoms", "Clusters of 3 atoms on Ru(0001), with a quarter layer of O in hcp hollows (2×2), by the metal", "Clusters of 3 Rh atoms, by the substrate"], "slab": "The slab was cut from the bulk crystal, with 4 atomic layers. The lowest 2 are held at the bulk's places. Its cell has 68 atoms.", "method": "Plane-wave PAW DFT, with a dipole correction, a 3×3 k-mesh and 0.15 eV of Gaussian smearing, from which the energies are extrapolated to none. r²SCAN+rVV10 (cutoff 570 eV) chose the structures. RPBE (510 eV) and PBEsol (510 eV) relaxed those again wherever they give a value, with no wider search. All are on r²SCAN+rVV10's lattice. In the DFT code each final energy had a search for lower electronic states with collinear spins, which doesn't try every magnetic order. There is no spin–orbit, zero-point or thermal term, and no vibrations were calculated. The free atom is in each method's lowest state, which needn't be the real atom's.", "search": "The learned potentials PET-MAD-S v1.6.0 and PET-OMat-S v1.0.0 (with D3) and a third one relaxed 370 random, grown and altered starts, and any that split or came within 4.3 Å of its periodic image was dropped. r²SCAN+rVV10 at 450 eV on a 2×2 k-mesh shifted off Γ began to relax 16 of their low structures, and went on with 6, of which 3 had the full settings. A potential also chose some of the relaxations' steps, but every structure here ends on DFT's own forces (at most 0.06 eV/Å, or 0.08 in the other relaxed methods).", "definitions": "A cluster is heaped if an atom sits on top of others, or stands over 1.2 Å above one and clearly further from the slab, so an upright one counts. Any other is called flat, and can be tilted, puckered or even three-dimensional. Either may be a saddle. One under which a bond of the slab has parted counts apart, as reacted. Reactions, alloying and defects weren't searched for. But for their difference, the energies are of the lower of flat and heaped, and a positive binding is a gain.", "known_errors": "This method missed our own marks against measurements. In r²SCAN+rVV10, dimers' binding on metals had a median error of 47% (0.09 eV; always guessing the measured median gives 34%), too strong in 6 of 14, with the right sign in 10 of 11 changes over 0.1 eV. Lone atoms' binding, nearly all on metals, had a median error of 26% (0.53 eV; always guessing the measured median gives 15%), too strong in 21 of 26, with the right sign in 48 of 62 changes over 0.1 eV. Whether the flat cluster of six is the lower gave the observed wetting in 50 of 59 pairs, and wrongly said 'wets' in 9 and 'does not wet' in 0, while guessing that metals alone are wetted gets 50. No nitride, silica or passivated face was among these. A search of twice the effort from another seed, on 25 random pairs of this sort, ended over 0.1 eV lower for 8 of 129 structures and as much higher for 1 (by at most 1.2 eV, or 11% of that one's binding against free atoms). It found 6 forms that the first hadn't, and missed 3. With a denser mesh (and a metal one layer thicker) or a wider sheet, the binding per atom of 12 clusters of four against free atoms moved by at most 0.09 eV (2%). Heaped less flat moved by at most 0.11 eV (10% of its mean size), but for one case whose new search missed the lowest heap, by 2.0 eV.", "doubts": ["Some of these results are doubtful; see the notes after them."], "energies_eV": {"heaped less flat, for the whole cluster (positive if flat is lower)": {"r²SCAN+rVV10": 2.13, "RPBE": 1.57, "PBEsol": 2.09}, "binding per atom, against lone adatoms": {"r²SCAN+rVV10": 0.54, "RPBE": 0.43, "PBEsol": 0.53}, "binding of the last atom, against a lone adatom": {"r²SCAN+rVV10": 1.02, "RPBE": 0.74, "PBEsol": 0.92}, "energy per atom over the bulk metal": {"r²SCAN+rVV10": 1.19, "RPBE": 1.07, "PBEsol": 1.27}, "binding per atom, against free atoms": {"r²SCAN+rVV10": 4.6, "RPBE": 3.91, "PBEsol": 5.4}}, "agreement_on_the_sign": {"heaped less flat, for the whole cluster (positive if flat is lower)": "all 3 methods agree", "binding per atom, against lone adatoms": "all 3 methods agree"}, "reacted_over_the_lowest_intact_in_r²SCAN+rVV10_eV": -0.62, "structures_in_r²SCAN+rVV10": {"surface_cell_ang": [[10.79, 0.0], [-5.39, 9.34]], "flat": {"shape": "planar", "raised_atoms": 0, "distances_between_neighbours_ang": [2.6, 2.6, 2.6], "each_atom's_nearest_in_the_slab_ang": ["Ru 2.53, Ru 2.53, Ru 2.65", "Ru 2.53, Ru 2.53, Ru 2.65", "Ru 2.53, Ru 2.53, Ru 2.65"], "heights_over_the_clean_slab's_highest_atom_but_H_ang": [0.93, 0.93, 0.93], "largest_move_of_a_slab_atom_but_H_ang": 0.16, "bader_charge_e": 0.02, "atoms'_Hirshfeld_moments_muB": [0.9, 0.9, 0.9], "moment_of_the_cell_muB": 3.5, "work_function_eV": 4.42, "binding_within_the_cluster_lifted_off_and_frozen_eV": 5.21, "binding_of_that_frozen_cluster_to_the_slab_eV": 8.6, "distance_to_its_periodic_image_ang": 8.2, "atoms_from_its_middle_ang": ["Rh 1.30 -0.75 0.00", "Rh -1.30 -0.75 0.00", "Rh 0.00 1.50 0.00"], "nearest_slab_atoms_ang": ["Ru 0.00 -1.55 -2.02", "Ru 1.34 0.78 -2.02", "Ru -1.34 0.78 -2.02", "Ru 2.68 -1.55 -2.12", "Ru -2.68 -1.55 -2.12", "Ru 0.00 3.09 -2.12", "O 0.00 -3.28 -0.90", "O 2.84 1.64 -0.90", "O -2.84 1.64 -0.91"]}, "heaped": {"shape": "planar", "raised_atoms": 1, "distances_between_neighbours_ang": [2.44, 2.44, 2.49], "each_atom's_nearest_in_the_slab_ang": ["Ru 2.52, Ru 2.52, Ru 2.58", "Ru 2.52, Ru 2.52, Ru 2.58", "O 3.73"], "heights_over_the_clean_slab's_highest_atom_but_H_ang": [0.88, 0.88, 2.96], "largest_move_of_a_slab_atom_but_H_ang": 0.17, "bader_charge_e": 0.02, "atoms'_Hirshfeld_moments_muB": [0.2, 0.2, 1.3], "moment_of_the_cell_muB": 2.9, "work_function_eV": 4.52, "binding_within_the_cluster_lifted_off_and_frozen_eV": 5.62, "binding_of_that_frozen_cluster_to_the_slab_eV": 6.05, "distance_to_its_periodic_image_ang": 8.3, "atoms_from_its_middle_ang": ["Rh -0.69 -1.04 -0.69", "Rh 0.56 1.11 -0.70", "Rh 0.13 -0.07 1.39"], "nearest_slab_atoms_ang": ["Ru 2.01 0.47 -2.65", "Ru 0.60 -1.98 -2.65", "Ru -0.76 0.44 -2.73", "Ru 0.68 2.75 -2.69", "Ru -2.04 -1.96 -2.69", "O -3.49 -1.12 -1.55", "O -0.78 3.58 -1.55", "O 2.12 -1.23 -1.54"]}, "reacted": {"shape": "planar", "distances_between_neighbours_ang": [2.55, 2.56, 2.57], "each_atom's_nearest_in_the_slab_ang": ["Ru 2.51, Ru 2.56, Ru 2.65", "Ru 2.54, Ru 2.58, Ru 2.59, O 2.91", "O 2.04"], "heights_over_the_clean_slab's_highest_atom_but_H_ang": [0.92, 0.9, 0.76], "slab_bonds_parted": {"O–Ru": 2}, "largest_move_of_a_slab_atom_but_H_ang": 2.09, "bader_charge_e": 0.06, "atoms'_Hirshfeld_moments_muB": [0.6, 0.8, 0.3], "moment_of_the_cell_muB": 3.0, "work_function_eV": 4.66, "distance_to_its_periodic_image_ang": 8.2, "atoms_from_its_middle_ang": ["Rh 1.25 -0.79 0.06", "Rh 0.04 1.48 0.04", "Rh -1.29 -0.69 -0.10"], "nearest_slab_atoms_ang": ["O -3.30 -0.52 -0.42", "Ru -1.26 0.86 -2.05", "Ru 0.12 -1.67 -2.00", "Ru -2.73 -1.67 -1.97", "Ru 1.43 0.73 -2.00", "Ru 0.02 3.07 -2.01", "Ru 2.70 -1.65 -1.99", "O 1.45 3.87 -0.84", "O 4.12 -0.81 -0.85"]}}, "lone_adatom": {"binding_against_the_free_atom_eV": {"r²SCAN+rVV10": 4.06, "RPBE": 3.48, "PBEsol": 4.87}, "in_r²SCAN+rVV10": {"each_atom's_nearest_in_the_slab_ang": ["Ru 2.42, Ru 2.50, Ru 2.50"], "heights_over_the_clean_slab's_highest_atom_but_H_ang": [0.78], "largest_move_of_a_slab_atom_but_H_ang": 0.11, "bader_charge_e": 0.02, "atoms'_Hirshfeld_moments_muB": [0.6], "moment_of_the_cell_muB": 3.6, "work_function_eV": 4.79}}, "free_atom's_unpaired_electrons": {"r²SCAN+rVV10": 3.0, "RPBE": 3.0, "PBEsol": 3.0}, "bulk_metal_cohesive_energy_eV": {"r²SCAN+rVV10": 5.79, "RPBE": 4.99, "PBEsol": 6.67}, "clean_slab_in_r²SCAN+rVV10": {"work_function_eV": 5.3}, "other_runs": "Those of the lone adatom, the clean slab and the other references are in this pair's record of two atoms, and each smaller cluster's in its own.", "notes_on_the_results": {"doubts": ["With 3 Rh a reacted structure lies lower in r²SCAN+rVV10, so the intact ones that the energies use are only metastable.", "The program questioned the state or energy of the lone adatom in r²SCAN+rVV10 (unconfirmed_state).", "The clean slab is magnetic in r²SCAN+rVV10, which may be an artefact, and the energies there include whatever of that magnetism the metal quenches."]}, "run_times": ["relaxations with a learned potential, and not DFT, 3 runs (71 atoms): 1 to 16 s each on one shared H100.", "search for a cluster's structures on the learned potential PET-MAD-S v1.6.0 (71 atoms): 691 s on 8 vCPUs (AMD EPYC).", "search for a cluster's structures on the learned potential PET-OMat-S v1.0.0 (71 atoms): 407 s on 8 vCPUs (AMD EPYC).", "r²SCAN+rVV10 points of a first look at a cluster, in the DFT code, 7 runs (71 atoms): 196 to 530 s each on 8 vCPUs (AMD EPYC, Intel Xeon).", "r²SCAN+rVV10 points of a first look at a cluster (first steps chosen on PET-MAD-S v1.6.0, corrected to them), in the DFT code, 4 runs (71 atoms): 361 to 556 s each on 8 vCPUs (Intel Xeon).", "r²SCAN+rVV10 points of a first look at a cluster (first steps chosen on PET-OMat-S v1.0.0, corrected to them), in the DFT code, 5 runs (71 atoms): 183 to 412 s each on 8 vCPUs (AMD EPYC, Intel Xeon).", "r²SCAN+rVV10 points that relax a cluster (first steps chosen on PET-MAD-S v1.6.0, corrected to them), in the DFT code (71 atoms): 429 s on 8 vCPUs (Intel Xeon).", "r²SCAN+rVV10 points that relax a cluster (first steps chosen on PET-OMat-S v1.0.0, corrected to them), in the DFT code (71 atoms): 3,027 s on 8 vCPUs (Intel Xeon).", "r²SCAN+rVV10 points that relax a cluster, with the search for lower states (first steps chosen on PET-OMat-S v1.0.0, corrected to them), in the DFT code, 3 runs (71 atoms): 1,347 to 3,140 s each on 16 vCPUs (AMD EPYC, Intel Xeon).", "RPBE points that relax a cluster, with the search for lower states (first steps chosen on PET-OMat-S v1.0.0, corrected to them), in the DFT code, 2 runs (71 atoms): 368 to 398 s each on 16 vCPUs (AMD EPYC).", "PBEsol points that relax a cluster, with the search for lower states (first steps chosen on PET-OMat-S v1.0.0, corrected to them), in the DFT code, 2 runs (71 atoms): 483 to 547 s each on 16 vCPUs (AMD EPYC, Intel Xeon).", "r²SCAN+rVV10 single points of a cluster lifted off its slab, with the search for lower states, in the DFT code, 2 runs (3 atoms): 152 to 249 s each on 8 vCPUs (AMD EPYC)."]}